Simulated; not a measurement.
{"formula": "Ag5BiF8", "space_group": "I-4", "property": "orbital make-up of the electronic states", "method": {"name": "r²SCAN, with Löwdin's projections of the states", "program": "our DFT code", "known_error": "In our tests on 61 crystals, our DFT code and VASP agreed within 0.05 eV on a centre and 1 point on a share nine times in ten, but another choice of orbitals often changes a share by 10 to 60% of itself, and typically moves a centre by 0.1 eV, or by 0.3 for an early metal's d and 0.7 for a metal's p."}, "notes": ["Our DFT code projects the states on free atoms' orbitals, made orthogonal by Löwdin's method, and our own script averages over energy, so counts and shares are approximate.", "A shell's centre is the mean energy of the middle 80% of its filled states, over all its element's atoms, and its marks are the means around their 10% and 90% points. Its count includes its share of the bonds, so a formally empty shell has one too.", "What a shell has below the lowest energy that is counted, as in the 2s bands of N, O and F, is left out, so its count can be short.", "Energies are from the valence-band top, and states are counted down to −12 eV, or −17 for Bi 6s. A shell may have gaps between its marks, so its centre is a mean and needn't be a level. Weight in a distant band can pull a mark far out, and the centre too.", "The shares of the highest filled and the lowest empty state are means over any states that are degenerate with them. Those within 0.3 eV can differ, since a flatter band nearby can outweigh that state.", "These states are calculated without spin–orbit coupling, which would split Bi 6p.", "The remaining notes are on the crystal's structure and ground state.", "r²SCAN puts Cu's and Ag's filled d levels too high, so such a compound's gap is typically 1 to 2 eV too narrow, and can close."], "caution": "Some of these results are doubtful; see the notes after them.", "structure": {"cell": {"a": 7.301, "c": 7.365}, "sites": [["Ag", "2a", 0, 0, 0], ["Ag", "8g", 0.0927, 0.2504, 0.6635], ["Bi", "2c", 0, 0.5, 0.25], ["F", "8g", 0.0478, 0.3214, 0.9834], ["F", "8g", 0.0706, 0.2009, 0.3345]], "relaxed_in": "r²SCAN", "starting_structure": "a guess, made by putting other elements into another crystal's structure, and relaxing or resizing it with learned potentials"}, "values": {"filled_shells": {"Ag 4d": {"electrons_per_atom": 9.9, "centre_eV": -1.22, "lower_mark_eV": -3.1, "upper_mark_eV": -0.5}, "Bi 6s": {"electrons_per_atom": 1.9, "centre_eV": -8.17, "lower_mark_eV": -9.9, "upper_mark_eV": -1.5}, "Bi 6p": {"electrons_per_atom": 1.0, "centre_eV": -5.15, "lower_mark_eV": -5.5, "upper_mark_eV": -2.1}, "F 2p": {"electrons_per_atom": 5.7, "centre_eV": -3.81, "lower_mark_eV": -5.2, "upper_mark_eV": -1.4}}, "shares_within_0.3_eV_of_the_valence_band_top_percent": {"Ag 4d": 69, "F 2p": 28, "Bi 6s": 2, "the rest": 1}, "shares_within_0.3_eV_of_the_conduction_band_bottom_percent": {"F 2p": 17, "Bi 6s": 6, "Bi 6p": 3, "Ag 4d": 3, "the rest": 70}, "shares_of_the_highest_filled_state_percent": {"Ag 4d": 71, "F 2p": 28, "the rest": 1}, "shares_of_the_lowest_empty_state_percent": {"F 2p": 19, "Bi 6s": 10, "Ag 4d": 3, "the rest": 68}}, "ground_state": {"method": "r²SCAN", "program": "our DFT code", "energy_above_hull_meV_per_atom": 1, "magnetic_order": "none"}, "notes_on_the_results": {"notes": ["The rest of the states lies in shells that aren't named, such as most elements' outer s, or in no orbital, as between the atoms. At the conduction-band bottom it is so large that the named shells are a poor description. Most metals' empty p shells aren't projected on, so their neighbours' counts and shares take in part of that weight."]}, "run_times": {"this_property": ["Our DFT code, r²SCAN single point with density of states (14 atoms, 5×5×5 k-mesh, 11×11×11 k-mesh for the density of states): 35 s on 16 vCPUs (AMD EPYC)."]}}